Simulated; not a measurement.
{"property": "nucleation of a metal on a surface: a small cluster, flat against heaped", "metal": "Nb", "atoms": 3, "substrate": "Si(111), with one CH₃ on each top Si atom", "series": ["Nb clusters on Si(111), with one CH₃ on each top Si atom, by the number of atoms", "Clusters of 3 atoms on Si(111), with one CH₃ on each top Si atom, by the metal", "Clusters of 3 Nb atoms, by the substrate"], "slab": "The slab was cut from the bulk crystal, with 3 bilayers and an H-capped back. The lowest bilayer and its H are held. Its cell has 99 atoms. A cluster on top may be only metastable, and bindings can't be compared between metals here.", "method": "Plane-wave PAW DFT, with a dipole correction, a 2×2 k-mesh and 0.03 eV of Gaussian smearing, from which the energies are extrapolated to none. r²SCAN+rVV10 (cutoff 510 eV) chose the structures. PBEsol (510 eV) and rev-vdW-DF2 (510 eV) relaxed those again wherever they give a value, with no wider search. All are on r²SCAN+rVV10's lattice. In the DFT code each final energy had a search for lower electronic states with collinear spins, which doesn't try every magnetic order. There is no spin–orbit, zero-point or thermal term, and no vibrations were calculated. The free atom is in each method's lowest state, which needn't be the real atom's.", "search": "The learned potentials PET-MAD-S v1.6.0 and PET-OMat-S v1.0.0 (with D3) and a third one relaxed 454 random, grown and altered starts, some of them as deep as the lone adatom, and any that split or came within 4.3 Å of its periodic image was dropped. r²SCAN+rVV10 at 450 eV on a 1×1 k-mesh shifted off Γ began to relax 19 of their low structures, and went on with 10, of which 5 had the full settings. A potential also chose some of the relaxations' steps, but every structure here ends on DFT's own forces (at most 0.06 eV/Å, or 0.08 in the other relaxed methods).", "definitions": "A cluster is heaped if an atom sits on top of others, or stands over 1.2 Å above one and clearly further from the slab, so an upright one counts. Any other is called flat, and can be tilted, puckered or even three-dimensional. Either may be a saddle. One under which a bond of the slab has parted counts apart, as reacted. Reactions, alloying and defects weren't searched for. But for their difference, the energies are of the lower of flat and heaped, and a positive binding is a gain.", "known_errors": "This method missed our own marks against measurements. In r²SCAN+rVV10, dimers' binding on metals had a median error of 47% (0.09 eV; always guessing the measured median gives 34%), too strong in 6 of 14, with the right sign in 10 of 11 changes over 0.1 eV. Lone atoms' binding, nearly all on metals, had a median error of 26% (0.53 eV; always guessing the measured median gives 15%), too strong in 21 of 26, with the right sign in 48 of 62 changes over 0.1 eV. Whether the flat cluster of six is the lower gave the observed wetting in 50 of 59 pairs, and wrongly said 'wets' in 9 and 'does not wet' in 0, while guessing that metals alone are wetted gets 50. No nitride, silica or passivated face was among these. A search of twice the effort from another seed, on 25 random pairs of this sort, ended over 0.1 eV lower for 8 of 129 structures and as much higher for 1 (by at most 1.2 eV, or 11% of that one's binding against free atoms). It found 6 forms that the first hadn't, and missed 3. With a denser mesh (and a metal one layer thicker) or a wider sheet, the binding per atom of 12 clusters of four against free atoms moved by at most 0.09 eV (2%). Heaped less flat moved by at most 0.11 eV (10% of its mean size), but for one case whose new search missed the lowest heap, by 2.0 eV.", "doubts": ["Some of these results are doubtful; see the notes after them."], "agreement_on_the_sign": {"binding per atom, against lone adatoms": "the methods disagree"}, "reacted_over_the_lowest_intact_in_r²SCAN+rVV10_eV": -5.8, "structures_in_r²SCAN+rVV10": {"surface_cell_ang": [[11.53, 0.0], [-5.77, 9.99]], "flat": {"shape": "planar", "raised_atoms": 0, "distances_between_neighbours_ang": [2.35, 2.35, 2.35], "each_atom's_nearest_in_the_slab_ang": ["H 2.17, H 2.42, C 2.61", "H 2.17, H 2.43, C 2.61", "H 2.17, H 2.42, C 2.61"], "heights_over_the_clean_slab's_highest_atom_but_H_ang": [2.41, 2.41, 2.41], "largest_move_of_a_slab_atom_but_H_ang": 0.09, "bader_charge_e": 0.4, "atoms'_Hirshfeld_moments_muB": [0.3, 0.3, 0.3], "moment_of_the_cell_muB": 1.0, "highest_filled_and_lowest_empty_level_on_the_mesh_from_the_vacuum_eV": [-3.64, -3.4], "binding_within_the_cluster_lifted_off_and_frozen_eV": 7.18, "binding_of_that_frozen_cluster_to_the_slab_eV": 1.14, "distance_to_its_periodic_image_ang": 9.2, "atoms_from_its_middle_ang": ["Nb -1.17 -0.68 0.00", "Nb -0.01 1.36 0.00", "Nb 1.18 -0.67 0.00"], "nearest_slab_atoms_ang": ["H -1.62 -0.15 -2.06", "H 0.94 -1.33 -2.06", "H 0.68 1.48 -2.06", "H -1.36 -1.95 -2.05", "H 2.38 -0.20 -2.06", "H -1.01 2.16 -2.06", "C -2.00 -1.14 -2.44", "C 1.99 -1.16 -2.44", "C 0.01 2.30 -2.44", "H 2.62 -1.98 -2.10", "H 0.40 3.26 -2.10", "H -3.03 -1.28 -2.10"]}, "heaped": {"shape": "planar", "raised_atoms": 2, "distances_between_neighbours_ang": [2.17, 2.42, 2.48], "each_atom's_nearest_in_the_slab_ang": ["H 2.19, H 2.20, H 2.26, H 2.28, H 2.35, C 2.56, C 2.56", "H 3.03, H 3.16", "H 3.02, H 3.16, H 3.42"], "heights_over_the_clean_slab's_highest_atom_but_H_ang": [0.96, 3.15, 3.16], "largest_move_of_a_slab_atom_but_H_ang": 0.29, "bader_charge_e": 0.38, "atoms'_Hirshfeld_moments_muB": [0.8, -0.3, 0.1], "moment_of_the_cell_muB": 1.0, "highest_filled_and_lowest_empty_level_on_the_mesh_from_the_vacuum_eV": [-3.77, -3.5], "binding_within_the_cluster_lifted_off_and_frozen_eV": 7.23, "binding_of_that_frozen_cluster_to_the_slab_eV": 0.88, "distance_to_its_periodic_image_ang": 9.7, "atoms_from_its_middle_ang": ["Nb -0.03 0.04 -1.46", "Nb -0.04 1.06 0.73", "Nb 0.06 -1.10 0.74"], "nearest_slab_atoms_ang": ["H -2.16 0.13 -1.96", "H 1.42 -1.55 -1.93", "H -1.52 -1.58 -1.96", "H 2.20 0.09 -1.97", "H 0.81 2.17 -1.96", "C 2.13 -0.89 -2.48", "C -2.20 -0.87 -2.47", "H -0.98 2.36 -2.00", "C -0.04 2.71 -2.45", "H 0.10 -3.16 -1.99"]}, "reacted": {"shape": "planar", "distances_between_neighbours_ang": [2.56, 3.13, 3.41], "each_atom's_nearest_in_the_slab_ang": ["Si 2.53, Si 2.66, Si 2.73, Si 2.79, Si 2.82", "H 2.13, Si 2.45, Si 2.47, Si 2.55, Si 2.64, C 2.66, Si 2.68"], "heights_over_the_clean_slab's_highest_atom_but_H_ang": [-1.15, -2.45, -1.15], "slab_bonds_parted": {"Si–Si": 7}, "largest_move_of_a_slab_atom_but_H_ang": 2.8, "atoms'_Hirshfeld_moments_muB": [0.0, 0.0, 0.0], "moment_of_the_cell_muB": 0.0, "work_function_eV": 3.29, "distance_to_its_periodic_image_ang": 8.4, "atoms_from_its_middle_ang": ["Nb 0.05 -1.47 0.44", "Nb 1.47 0.22 -0.87", "Nb -1.52 1.25 0.43"], "nearest_slab_atoms_ang": ["H -2.70 1.99 2.04", "H 0.36 -2.97 2.06", "Si -1.06 -0.17 2.37", "Si -1.15 -0.34 -1.43", "Si 1.03 0.66 1.59", "Si 0.50 2.78 0.10", "Si 0.39 -3.91 -0.46", "Si -3.49 0.50 -1.15", "Si 4.11 0.49 -1.03", "C -3.46 2.68 1.56", "Si -3.54 2.81 -0.35", "C 0.38 -3.93 1.48", "Si -1.61 -2.74 -1.27", "Si 2.20 -2.47 -1.07", "Si 0.18 0.43 -3.37", "Si -1.56 3.90 -0.97", "H -0.12 3.42 2.48", "H -2.83 -2.55 1.68", "H -3.28 3.66 2.00", "H -0.47 -4.49 1.86"]}}, "lone_adatom": {"in_r²SCAN+rVV10": {"each_atom's_nearest_in_the_slab_ang": ["H 2.11, H 2.12, H 2.14, Si 2.43, Si 2.47, Si 2.47, C 2.61, C 2.61"], "heights_over_the_clean_slab's_highest_atom_but_H_ang": [-1.15], "largest_move_of_a_slab_atom_but_H_ang": 0.17, "atoms'_Hirshfeld_moments_muB": [0.5], "moment_of_the_cell_muB": 1.0, "highest_filled_and_lowest_empty_level_on_the_mesh_from_the_vacuum_eV": [-3.04, -2.74]}}, "free_atom's_unpaired_electrons": {"r²SCAN+rVV10": 5.0, "HSE06+D3(BJ)": 5.0}, "bulk_metal_cohesive_energy_eV": {"r²SCAN+rVV10": 6.76}, "clean_slab_in_r²SCAN+rVV10": {"band_edges_from_the_vacuum_on_a_3x3_mesh_through_Gamma_eV": [-3.96, -2.72]}, "other_runs": "Those of the lone adatom, the clean slab and the other references are in this pair's record of two atoms, and each smaller cluster's in its own.", "notes_on_the_results": {"doubts": ["The lone adatom lies 1.1 Å below the slab's highest atom but H, and so in the surface or a hollow of it.", "In r²SCAN+rVV10 the lone adatom has sunk into the surface, while 3 of the 3 atoms of the cluster that the energies use lie over 1.5 Å higher. So its bindings against lone adatoms include the cost of bringing those up, and don't say how atoms bind when they meet on top of the surface.", "With 2 and 3 Nb a reacted structure lies lower in r²SCAN+rVV10, so the intact ones that the energies use are only metastable.", "The program questioned the state or energy of the free atom in PBEsol (fractionally_occupied_shell) and the free atom in rev-vdW-DF2 (fractionally_occupied_shell)."]}, "run_times": ["relaxations with a learned potential, and not DFT, 4 runs (102 atoms): 1 to 19 s each on one shared H100.", "search for a cluster's structures on the learned potential PET-MAD-S v1.6.0 (102 atoms): 803 s on 8 vCPUs (AMD EPYC).", "search for a cluster's structures on the learned potential PET-OMat-S v1.0.0 (102 atoms): 690 s on 8 vCPUs (Intel Xeon).", "r²SCAN+rVV10 points of a first look at a cluster, in the DFT code, 9 runs (102 atoms): 13 to 16 s each on one H100.", "r²SCAN+rVV10 points of a first look at a cluster (first steps chosen on PET-MAD-S v1.6.0, corrected to them), in the DFT code, 4 runs (102 atoms): 22 to 31 s each on one H100.", "r²SCAN+rVV10 points of a first look at a cluster (first steps chosen on PET-OMat-S v1.0.0, corrected to them), in the DFT code, 6 runs (102 atoms): 22 to 29 s each on one H100.", "r²SCAN+rVV10 points that relax a cluster (first steps chosen on PET-MAD-S v1.6.0, corrected to them), in the DFT code, 4 runs (102 atoms): 15 to 77 s each on one H100.", "r²SCAN+rVV10 points that relax a cluster, in the DFT code, 4 runs (102 atoms): 12 to 22 s each on one H100.", "r²SCAN+rVV10 points that relax a cluster (first steps chosen on PET-OMat-S v1.0.0, corrected to them), in the DFT code, 2 runs (102 atoms): 17 to 21 s each on one H100.", "r²SCAN+rVV10 points that relax a cluster, with the search for lower states (first steps chosen on PET-MAD-S v1.6.0, corrected to them), in the DFT code, 2 runs (102 atoms): 33 to 34 s each on one H100.", "r²SCAN+rVV10 points that relax a cluster, with the search for lower states, in the DFT code, 2 runs (102 atoms): 29 to 31 s each on one H100.", "search for a cluster's structures at the lone adatom's depth, on the learned potential PET-MAD-S v1.6.0, 2 runs (102 atoms): 244 to 293 s each on 16 vCPUs (AMD EPYC).", "search for a cluster's structures at the lone adatom's depth, on the learned potential PET-OMat-S v1.0.0, 2 runs (102 atoms): 168 to 228 s each on 16 vCPUs (AMD EPYC, Intel Xeon).", "r²SCAN+rVV10 points that relax a cluster, with the search for lower states (first steps chosen on PET-OMat-S v1.0.0, corrected to them), in the DFT code (102 atoms): 42 s on one H100.", "PBEsol points that relax a cluster, with the search for lower states, in the DFT code (102 atoms): 21 s on one H100.", "rev-vdW-DF2 points that relax a cluster, with the search for lower states, in the DFT code (102 atoms): 24 s on one H100.", "r²SCAN+rVV10 single points of a cluster lifted off its slab, with the search for lower states, in the DFT code, 2 runs (3 atoms): 10 s each on one H100.", "PBEsol points that relax a cluster, with the search for lower states (first steps chosen on PET-MAD-S v1.6.0, corrected to them), in the DFT code (102 atoms): 41 s on one H100.", "rev-vdW-DF2 points that relax a cluster, with the search for lower states (first steps chosen on PET-MAD-S v1.6.0, corrected to them), in the DFT code (102 atoms): 29 s on one H100."]}